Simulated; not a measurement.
{"series": "Paramagnetic pairs with N on a site of O in orthorhombic Si₂N₂O, at the charge +1", "what_changes": "its partner (a small v is a vacancy)", "about": "These values are gathered from the members' own records, and the series may have further members that aren't given here. A pair of members is compared in the methods that have both. The methods disagree on it if two put it in opposite orders, each by more than any stated margin, and it's otherwise too close to tell if one is within that margin. Signs are counted likewise. A percentage is null where the mean size is within the margin. Agreement between methods doesn't show that they're right.", "quantities": [{"quantity": "the principal hyperfine coupling of ¹⁴N, for the shell and along the axis where it's largest in HSE06, in MHz", "methods_and_checks": ["These are calculated by DFT in VASP, in HSE06, a dielectric-dependent PBE0, r²SCAN and PBEsol, all at HSE06's static structure, with no spin–orbit coupling. Even in the hybrids, a small isotropic part can be off by tens of per cent or more for that reason, as each record's tests on radicals show. Each cell has one k-point. For the same spin density a coupling goes as 1/S. Against measured couplings, HSE06's median error in size was 7% for nuclei other than transition-metal guests' own, which passed our check, and 39% for those, which missed it: d³ and d⁵ ions were too small, and the d⁷ and d⁸ ions of Co, Ni and Cu too large."], "members": [{"member": "B_Si, S = 1/2", "HSE06": 106.0, "DD-PBE0": 108.0, "r²SCAN": 133.0, "PBEsol": 87.9}, {"member": "C_N, S = 1/2", "HSE06": 67.4, "DD-PBE0": 70.8, "r²SCAN": 75.2, "PBEsol": 50.4}, {"member": "F_O, S = 1/2", "HSE06": 103.0, "DD-PBE0": 105.0, "r²SCAN": 124.0, "PBEsol": 83.6}, {"member": "H_i, S = 1/2", "HSE06": 88.2, "DD-PBE0": 97.3, "r²SCAN": 84.3, "PBEsol": 49.6}, {"member": "N_O, S = 1/2", "HSE06": 76.3, "DD-PBE0": 79.4, "r²SCAN": 87.3, "PBEsol": 60.4}, {"member": "O_N, S = 1/2", "HSE06": 102.0, "DD-PBE0": 106.0, "r²SCAN": 121.0, "PBEsol": 78.6}], "agreement": {"margin": 1.0, "all methods": {"on_each_member's_sign": {"agree": 6, "disagree": 0}, "on_each_pair's_order": {"agree": 12, "disagree": 1, "too_close_to_tell": 2}}, "DD-PBE0 against HSE06": {"on_each_member's_sign": {"agree": 6, "disagree": 0}, "on_each_pair's_order": {"agree": 14, "disagree": 0, "too_close_to_tell": 1}, "mean_difference": 3.93, "mean_absolute_difference_as_percent_of_the_mean_size": 4.3, "mean_absolute_difference_in_changes_between_members_as_percent_of_their_mean_size": 14.6}, "r²SCAN against HSE06": {"on_each_member's_sign": {"agree": 6, "disagree": 0}, "on_each_pair's_order": {"agree": 13, "disagree": 1, "too_close_to_tell": 1}, "mean_difference": 13.6, "mean_absolute_difference_as_percent_of_the_mean_size": 16.5, "mean_absolute_difference_in_changes_between_members_as_percent_of_their_mean_size": 70.4}, "PBEsol against HSE06": {"on_each_member's_sign": {"agree": 6, "disagree": 0}, "on_each_pair's_order": {"agree": 12, "disagree": 1, "too_close_to_tell": 2}, "mean_difference": -22.1, "mean_absolute_difference_as_percent_of_the_mean_size": 24.4, "mean_absolute_difference_in_changes_between_members_as_percent_of_their_mean_size": 46.7}}}, {"quantity": "the principal hyperfine coupling of ¹⁷O, for the shell and along the axis where it's largest in HSE06, in MHz", "methods_and_checks": ["These are calculated by DFT in VASP, in HSE06, a dielectric-dependent PBE0, r²SCAN and PBEsol, all at HSE06's static structure, with no spin–orbit coupling. Even in the hybrids, a small isotropic part can be off by tens of per cent or more for that reason, as each record's tests on radicals show. Each cell has one k-point. For the same spin density a coupling goes as 1/S. Against measured couplings, HSE06's median error in size was 7% for nuclei other than transition-metal guests' own, which passed our check, and 39% for those, which missed it: d³ and d⁵ ions were too small, and the d⁷ and d⁸ ions of Co, Ni and Cu too large."], "members": [{"member": "B_Si, S = 1/2", "HSE06": -3.09, "DD-PBE0": -3.02, "r²SCAN": -3.86, "PBEsol": -3.63}, {"member": "C_N, S = 1/2", "HSE06": -1.52, "DD-PBE0": -1.37, "r²SCAN": -2.01, "PBEsol": -2.47}, {"member": "F_O, S = 1/2", "HSE06": -2.95, "DD-PBE0": -2.71, "r²SCAN": -3.84, "PBEsol": -4.4}, {"member": "H_i, S = 1/2", "HSE06": -4.72, "DD-PBE0": -4.04, "r²SCAN": -6.82, "PBEsol": -6.62}, {"member": "N_O, S = 1/2", "HSE06": -1.94, "DD-PBE0": -1.89, "r²SCAN": -2.44, "PBEsol": -2.2}, {"member": "O_N, S = 1/2", "HSE06": 3.42, "DD-PBE0": 3.46, "r²SCAN": 3.73, "PBEsol": 3.56}], "agreement": {"margin": 1.0, "all methods": {"on_each_member's_sign": {"agree": 6, "disagree": 0}, "on_each_pair's_order": {"agree": 12, "disagree": 0, "too_close_to_tell": 3}}, "DD-PBE0 against HSE06": {"on_each_member's_sign": {"agree": 6, "disagree": 0}, "on_each_pair's_order": {"agree": 12, "disagree": 0, "too_close_to_tell": 3}, "mean_difference": 0.205, "mean_absolute_difference_as_percent_of_the_mean_size": 7.0, "mean_absolute_difference_in_changes_between_members_as_percent_of_their_mean_size": 8.3}, "r²SCAN against HSE06": {"on_each_member's_sign": {"agree": 6, "disagree": 0}, "on_each_pair's_order": {"agree": 13, "disagree": 0, "too_close_to_tell": 2}, "mean_difference": -0.74, "mean_absolute_difference_as_percent_of_the_mean_size": 28.7, "mean_absolute_difference_in_changes_between_members_as_percent_of_their_mean_size": 29.1}, "PBEsol against HSE06": {"on_each_member's_sign": {"agree": 6, "disagree": 0}, "on_each_pair's_order": {"agree": 13, "disagree": 0, "too_close_to_tell": 2}, "mean_difference": -0.827, "mean_absolute_difference_as_percent_of_the_mean_size": 29.7, "mean_absolute_difference_in_changes_between_members_as_percent_of_their_mean_size": 30.5}}}, {"quantity": "the principal hyperfine coupling of ²⁹Si, for the shell and along the axis where it's largest in HSE06, in MHz", "methods_and_checks": ["These are calculated by DFT in VASP, in HSE06, a dielectric-dependent PBE0, r²SCAN and PBEsol, all at HSE06's static structure, with no spin–orbit coupling. Even in the hybrids, a small isotropic part can be off by tens of per cent or more for that reason, as each record's tests on radicals show. Each cell has one k-point. For the same spin density a coupling goes as 1/S. Against measured couplings, HSE06's median error in size was 7% for nuclei other than transition-metal guests' own, which passed our check, and 39% for those, which missed it: d³ and d⁵ ions were too small, and the d⁷ and d⁸ ions of Co, Ni and Cu too large."], "members": [{"member": "B_Si, S = 1/2", "HSE06": -55.9, "DD-PBE0": -55.6, "r²SCAN": -57.7, "PBEsol": -56.4}, {"member": "C_N, S = 1/2", "HSE06": -91.0, "DD-PBE0": -92.1, "r²SCAN": -93.1, "PBEsol": -90.3}, {"member": "F_O, S = 1/2", "HSE06": 33.9, "DD-PBE0": 35.3, "r²SCAN": 35.0, "PBEsol": 27.2}, {"member": "H_i, S = 1/2", "HSE06": 28.6, "DD-PBE0": 30.7, "r²SCAN": 25.6, "PBEsol": 18.6}, {"member": "N_O, S = 1/2", "HSE06": 16.8, "DD-PBE0": 17.8, "r²SCAN": 18.7, "PBEsol": 13.7}, {"member": "O_N, S = 1/2", "HSE06": 40.4, "DD-PBE0": 42.3, "r²SCAN": 40.6, "PBEsol": 30.9}], "agreement": {"margin": 1.0, "all methods": {"on_each_member's_sign": {"agree": 6, "disagree": 0}, "on_each_pair's_order": {"agree": 15, "disagree": 0}}, "DD-PBE0 against HSE06": {"on_each_member's_sign": {"agree": 6, "disagree": 0}, "on_each_pair's_order": {"agree": 15, "disagree": 0}, "mean_difference": 0.933, "mean_absolute_difference_as_percent_of_the_mean_size": 2.9, "mean_absolute_difference_in_changes_between_members_as_percent_of_their_mean_size": 2.3}, "r²SCAN against HSE06": {"on_each_member's_sign": {"agree": 6, "disagree": 0}, "on_each_pair's_order": {"agree": 15, "disagree": 0}, "mean_difference": -0.617, "mean_absolute_difference_as_percent_of_the_mean_size": 3.8, "mean_absolute_difference_in_changes_between_members_as_percent_of_their_mean_size": 3.8}, "PBEsol against HSE06": {"on_each_member's_sign": {"agree": 6, "disagree": 0}, "on_each_pair's_order": {"agree": 15, "disagree": 0}, "mean_difference": -4.85, "mean_absolute_difference_as_percent_of_the_mean_size": 11.4, "mean_absolute_difference_in_changes_between_members_as_percent_of_their_mean_size": 9.0}}}]}